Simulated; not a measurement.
{"property": "energy of slip along a plane", "host": "HfB2", "host_structure": "AlB2-type", "slip": "slip by [0 0 0 1] on (1 1 -2 0)", "series": ["The slip by [0 0 0 1] on (1 1 -2 0) in AlB2-type crystals", "Slip in AlB2-type HfB2"], "definition": "It's the generalised stacking-fault energy: the excess over the perfect crystal, for each unit of area, as the crystal above a plane slips on that below. Its highest value is the unstable fault energy, and isn't a dislocation's Peierls barrier. On the straight path the atoms and the cell relax only along the normal. Its second half mirrors its first. On the free path they also relax sideways, at right angles to the vector. No atom relaxes along the vector, and the plane keeps its smallest cell, so a lower route may exist. This slip was chosen for its wide gap and short vector, and needn't be one that the crystal uses. Where the plane has unlike gaps between its layers of atoms, the curve is for one of them, which the structure shows.", "method": "r²SCAN, with plane waves and PAW, in a leaning periodic cell of 42 atoms with no vacuum, and one slip plane in its 22 Å. The learned potential PET-MAD mapped 143 shifts, up to 1.2 Å to either side of the straight path. Its lowest route gave the free path's starts. The plane waves faded out smoothly about a cutoff of 330 eV, with Gaussian smearing of 0.2 eV, and energies are taken to zero width. It was relaxed on 10×6×1 k-points, and its energy is on 16×10×2. The DFT code's search for lower electronic states ran on each final structure, on the coarser mesh, and included magnetic ones. PBEsol, RPBE and LDA repeated the highest points as single points on r²SCAN's structures, at 300, 300 and 300 eV. The structures were scaled by 0.995 for PBEsol, 1.008 for RPBE and 0.988 for LDA, which brings the pure host to that functional's own volume. There is no spin–orbit coupling, and no vibration or temperature. Neighbours are listed out to 2.21 Å, or to 1.22 times the nearest one's distance if that is more.", "known_errors": "The energy of slip hasn't been checked against measurements. Cells half as long again moved six curves' tops by 0.3% on average. A search on a wider grid, with about four times the points, found no lower unbroken path for any of 20 curves drawn at random.", "geometry_r2SCAN": {"vector_in_the_printed_cells_ang": [-3.48, 0.0, 0.0], "its_length_ang": 3.48, "gap_between_the_atomic_planes_ang": 1.568}, "straight_path": {"highest_energy_mJ_per_m2": {"r2SCAN": 3542, "PBEsol": 3761, "RPBE": 3275, "LDA": 3902}, "agreement": "The methods agree on the sign. They span 627, or 17% of their mean size.", "its_share_of_the_vector": 0.37, "steepest_slope_r2SCAN_GPa": 48.95, "curve_r2SCAN": {"share_of_the_vector": [0.083, 0.167, 0.25, 0.333, 0.37, 0.417, 0.5], "energy_mJ_per_m2": [564, 1882, 3064, 3514, 3542, 3526, 3492], "restoring_stress_GPa": [36.59, 48.56, 29.2, 4.42, 0.04, -1.62, 0.0], "expansion_along_the_normal_ang": [0.04, 0.15, 0.35, 0.62, 0.69, 0.75, 0.79], "shortest_distance_across_the_plane_ang": ["B–B 1.87", "B–B 2.05", "B–Hf 2.34", "B–Hf 2.41", "B–Hf 2.42", "Hf–B 2.42", "B–Hf 2.42"]}, "at_the_highest_point_r2SCAN": {"on_the_coarser_mesh_mJ_per_m2": 3592, "nearest_inequivalent_atoms": [{"element": "Hf", "height_ang": -2.54, "neighbours_ang": "4 B at 2.434, 4 B at 2.511, 4 B at 2.528", "bader_charge_e": 1.74}, {"element": "B", "height_ang": -2.54, "neighbours_ang": "1 B at 1.703, 1 B at 1.811, 1 B at 1.832", "bader_charge_e": -0.75}, {"element": "B", "height_ang": -1.1, "neighbours_ang": "1 B at 1.703, 1 B at 1.811", "bader_charge_e": -1.01}, {"element": "Hf", "height_ang": -0.84, "neighbours_ang": "2 B at 2.421, 4 B at 2.525, 4 B at 2.600", "bader_charge_e": 1.82}, {"element": "Hf", "height_ang": 1.1, "neighbours_ang": "2 B at 2.421, 4 B at 2.525, 4 B at 2.600", "bader_charge_e": 1.82}, {"element": "B", "height_ang": 1.36, "neighbours_ang": "1 B at 1.703, 1 B at 1.811", "bader_charge_e": -1.01}], "cell_ang": [[3.48, 0.0, 0.0], [0.0, 5.432, 0.0], [-1.288, 0.0, 22.648]], "atoms_ang": ["Hf 0.000 2.716 0.594", "B 1.740 0.905 0.592", "B 1.740 4.527 0.592", "Hf 0.000 0.000 2.163", "B 1.740 3.621 2.161", "B 1.740 1.811 2.161", "Hf 0.000 2.716 3.729", "B 1.740 0.905 3.729", "B 1.740 4.527 3.729", "Hf 0.000 0.000 5.287", "B 1.740 3.621 5.304", "B 1.740 1.811 5.304", "Hf 0.000 2.716 6.872", "B 1.740 0.905 6.865", "B 1.740 4.527 6.865", "Hf 0.000 0.000 8.460", "B 1.740 3.621 8.458", "B 1.740 1.811 8.458", "Hf 0.000 2.716 10.165", "B 1.740 0.905 9.901", "B 1.740 4.527 9.901", "Hf 2.192 0.000 12.101", "B 0.452 3.621 12.364", "B 0.452 1.811 12.364", "Hf 2.192 2.716 13.805", "B 0.452 0.905 13.807", "B 0.452 4.527 13.807", "Hf 2.192 0.000 15.393", "B 0.452 3.621 15.400", "B 0.452 1.811 15.400", "Hf 2.192 2.716 16.978", "B 0.452 0.905 16.962", "B 0.452 4.527 16.962", "Hf 2.192 0.000 18.536", "B 0.452 3.621 18.537", "B 0.452 1.811 18.537", "Hf 2.192 2.716 20.103", "B 0.452 0.905 20.105", "B 0.452 4.527 20.105", "Hf 2.192 0.000 21.671", "B 0.452 3.621 21.674", "B 0.452 1.811 21.674"]}}, "free_path": {"highest_energy_mJ_per_m2": {"r2SCAN": 3468, "PBEsol": 3701, "RPBE": 3205, "LDA": 3840}, "agreement": "The methods agree on the sign. They span 635, or 18% of their mean size.", "its_share_of_the_vector": 0.37, "curve_r2SCAN": {"share_of_the_vector": [0.083, 0.167, 0.25, 0.333, 0.37, 0.417, 0.5, 0.583, 0.667, 0.75, 0.833, 0.917], "energy_mJ_per_m2": [562, 1877, 3050, 3445, 3468, 3451, 3419, 3451, 3445, 3050, 1877, 562], "restoring_stress_GPa": [36.4, 48.86, 27.19, 3.75, -0.07, -1.57, 0.0, 1.57, -3.75, -27.19, -48.86, -36.4], "expansion_along_the_normal_ang": [0.03, 0.14, 0.37, 0.63, 0.7, 0.75, 0.79, 0.75, 0.63, 0.37, 0.14, 0.03], "move_to_the_side_ang": [0.0, 0.0, 0.0, 0.0, 0.0, 0.0, 0.0, 0.0, 0.0, 0.0, 0.0, 0.0], "shortest_distance_across_the_plane_ang": ["B–B 1.86", "B–B 2.03", "B–Hf 2.35", "B–Hf 2.41", "Hf–B 2.42", "Hf–B 2.42", "Hf–B 2.42", "Hf–B 2.42", "B–Hf 2.41", "B–Hf 2.35", "B–B 2.03", "B–B 1.86"]}, "at_the_highest_point_r2SCAN": {"on_the_coarser_mesh_mJ_per_m2": 3518, "nearest_inequivalent_atoms": [{"element": "Hf", "height_ang": -2.55, "neighbours_ang": "4 B at 2.420, 8 B at 2.522", "bader_charge_e": 1.73}, {"element": "B", "height_ang": -2.53, "neighbours_ang": "1 B at 1.720, 1 B at 1.780, 1 B at 1.849", "bader_charge_e": -0.76}, {"element": "B", "height_ang": -1.11, "neighbours_ang": "1 B at 1.720, 1 B at 1.725", "bader_charge_e": -0.99}, {"element": "Hf", "height_ang": -0.84, "neighbours_ang": "2 B at 2.420, 4 B at 2.556, 4 B at 2.583", "bader_charge_e": 1.82}, {"element": "Hf", "height_ang": 1.11, "neighbours_ang": "2 B at 2.421, 4 B at 2.556, 4 B at 2.583", "bader_charge_e": 1.82}, {"element": "B", "height_ang": 1.37, "neighbours_ang": "1 B at 1.720, 1 B at 1.726", "bader_charge_e": -0.99}], "cell_ang": [[3.48, 0.0, 0.0], [0.0, 5.432, 0.0], [-1.288, 0.001, 22.65]], "atoms_ang": ["Hf 0.000 2.717 0.599", "B 1.740 0.906 0.596", "B 1.740 4.527 0.596", "Hf 0.000 0.000 2.167", "B 1.740 3.622 2.165", "B 1.740 1.811 2.165", "Hf 0.000 2.717 3.734", "B 1.740 0.906 3.733", "B 1.740 4.527 3.733", "Hf 0.000 0.001 5.291", "B 1.740 3.622 5.309", "B 1.740 1.811 5.308", "Hf 0.000 2.717 6.878", "B 1.740 0.908 6.870", "B 1.740 4.525 6.870", "Hf 0.000 0.001 8.454", "B 1.740 3.607 8.474", "B 1.740 1.826 8.474", "Hf 0.000 2.716 10.162", "B 1.740 0.863 9.898", "B 1.740 4.570 9.899", "Hf 2.192 0.002 12.115", "B 0.452 3.581 12.378", "B 0.452 1.855 12.378", "Hf 2.192 2.718 13.823", "B 0.452 0.892 13.803", "B 0.452 4.544 13.803", "Hf 2.192 0.002 15.399", "B 0.452 3.626 15.407", "B 0.452 1.810 15.407", "Hf 2.192 2.718 16.985", "B 0.452 0.907 16.968", "B 0.452 4.529 16.968", "Hf 2.192 0.002 18.542", "B 0.452 3.624 18.544", "B 0.452 1.812 18.544", "Hf 2.192 2.718 20.109", "B 0.452 0.907 20.111", "B 0.452 4.529 20.111", "Hf 2.192 0.002 21.678", "B 0.452 3.624 21.681", "B 0.452 1.812 21.681"]}}, "perfect_crystal_r2SCAN": {"space_group": "P6/mmm (191)", "unstrained_cell_to_which_the_indices_refer": {"a_ang": 3.136, "b_ang": 3.136, "c_ang": 3.48, "alpha": 90.0, "beta": 90.0, "gamma": 120.0}, "bulk_modulus_at_fixed_shape_and_sites_GPa": 258, "atoms": [{"element": "Hf", "neighbours_ang": "12 B at 2.511", "bader_charge_e": 1.7}, {"element": "B", "neighbours_ang": "3 B at 1.811", "bader_charge_e": -0.85}]}, "run_times": ["r²SCAN relaxation of the perfect crystal, in the DFT code (3 atoms): 18 s on 8 vCPUs (AMD EPYC).", "a search of paths of slip on the learned potential PET-MAD (24 atoms): 56 s on 16 vCPUs (Intel Xeon).", "r²SCAN single points of the perfect crystal, in the DFT code (42 atoms): 92 s on 8 vCPUs (AMD EPYC).", "r²SCAN relaxations and single points along a slip, in the DFT code, 19 runs (42 atoms): 154 to 708 s each on 16 vCPUs (AMD EPYC, AMD EPYC 9755, Intel Xeon).", "PBEsol search for the perfect crystal's volume, in the DFT code (3 atoms): 5 s on 8 vCPUs (AMD EPYC).", "PBEsol single points on r²SCAN's structures, in the DFT code (42 atoms): 306 s on 16 vCPUs (Intel Xeon).", "RPBE search for the perfect crystal's volume, in the DFT code (3 atoms): 5 s on 8 vCPUs (AMD EPYC).", "RPBE single points on r²SCAN's structures, in the DFT code (42 atoms): 298 s on 16 vCPUs (AMD EPYC).", "LDA search for the perfect crystal's volume, in the DFT code (3 atoms): 5 s on 8 vCPUs (AMD EPYC).", "LDA single points on r²SCAN's structures, in the DFT code (42 atoms): 534 s on 16 vCPUs (Intel Xeon)."]}